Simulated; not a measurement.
{"material": "amorphous SiO₂ on 4H-SiC(000-1), slab 3 of 3", "what": "A dielectric film's permittivity, and the inverse capacitance of its ideal interface, calculated in r²SCAN+rVV10", "check_against_measurements": "Neither the interface capacitance nor the permittivity was checked against measurements on such a channel. On six capacitors the same method's interface capacitance failed its check, doing worse than guessing. So it is only this model interface's, and shouldn't be taken for a real device's.", "starting_cell": "A slab has 16 Å of the channel, at r²SCAN's lattice from VASP, under 13 Å of the insulator, in a cell of 57 Å² with vacuum on both sides. Hydrogen closes the channel's back, and one of its deep planes is held. The film is one small network of tetrahedra, which stands in for the glass but repeats with the cell. Its own bonds all join a cation to an anion, hydrogen closes its top, and the interface is abrupt, with no interlayer. The channel has 7 cut bonds. By our own rule, those of its less electronegative atoms go to the film's anions, and any others to its cations. 16 networks were annealed by switching bonds under a model of springs. The learned potential PET-MAD relaxed 12 of low energy, of which 3 kept their bonds. r²SCAN in our DFT code (PAW, 500 eV) relaxed the lowest 3 of those to 0.04 eV/Å. The runs that made it aren't among those below.", "relaxation": "r²SCAN+rVV10 in our DFT code relaxed that cell again, to 0.01 eV/Å, on r²SCAN's lattice, at which it leaves the channel in slight tension (about 0.6% in Ge), with no spin and with only its lowest 3 Å held. No atom moved more than 0.50 Å. It wasn't searched for unstable modes.", "warnings": ["The channel is only about 2 to 3 nm thick, so it is a quantum well and not a wafer's inversion layer. The inverse capacitance includes the carriers' depth in it, and so depends on its thickness, on their sign and density, and on whether the interface holds them. In many such cells they spread through the whole well.", "The k-mesh is too coarse to resolve the subbands away from Γ, or any other valleys, and there is no spin–orbit coupling. Neither effect was tested.", "So small a cell of a glass gives only rough values."], "definitions": "The permittivity is along the film's normal. For a film of thickness t, 1/C per area is t/(ε ε₀) plus this one interface's inverse capacitance, and a capacitor's other interface adds its own. t counts from an arbitrary plane between the two sides, at the height 24.49 Å in the structure below, and each Å by which that plane is moved into the film adds 11.29/ε m²/F. A negative value only means that the film acts thinner than t. The added oxide thickness is the same quantity in Å of SiO₂. The channel's quantum capacitance is left out, and is a further term in series, which can be far larger.", "with_relaxed_ions": {"method": "r²SCAN+rVV10, on 4×4 k-points with 0.026 eV of Fermi–Dirac smearing. A charged sheet over the film draws in 3×10¹² holes per cm², and the values come from a straight line through the potential's change in the film. The ions relax in its field, at 0 K, with the film free along its normal and in shear but clamped in its plane. Constant forces cancel those that the first relaxation left.", "program": "Our DFT code (PAW, 500 eV)", "known_error": "The inverse capacitance depends on the model by several m²/F. Two of CaF₂ on Si(111), with 20 and 30 Å of Si, differ by 3.2. Four of SiO₂ on Si(001), with different bonding, were nearly 5 apart in a trial, which missed our bar of 2.9. The permittivity's error is unknown here. In thicker, unstrained crystalline films on metals it was a median of 4% from measurements, but four of five above 30 were 18 to 110% too high.", "warnings": ["Some of these results are doubtful; see the notes after them."], "why_null": "The film is too thin or uneven for one permittivity, which varies by 8% in its middle. The inverse capacitance's own estimated error is 2.2 m²/F. This polar slab has a field of its own, stronger than the gate's. That holds the holes at its back, which raises the inverse capacitance.", "errors_from_the_lines_bend_and_any_leak_alone": {"permittivity": 0.3, "inverse_capacitance_m2_per_F": 2.0}, "static_permittivity": null, "inverse_interface_capacitance_m2_per_F": null, "added_oxide_thickness_A": null, "notes_on_the_results": {"warnings": ["The gate stack's results may be inaccurate because the permittivity varies by 8.1% near the middle of the film. Use a thicker film of one material."]}}, "with_frozen_ions": {"method": "r²SCAN+rVV10, on 4×4 k-points with 0.026 eV of Fermi–Dirac smearing. A charged sheet over the film draws in 3×10¹² holes per cm², and the values come from a straight line through the potential's change in the film. The ions are frozen.", "program": "Our DFT code (PAW, 500 eV)", "known_error": "The inverse capacitance depends on the model by several m²/F. Two of CaF₂ on Si(111), with 20 and 30 Å of Si, differ by 3.2. Four of SiO₂ on Si(001), with different bonding, were nearly 5 apart in a trial, which missed our bar of 2.9. The permittivity's error is unknown here. In thicker, unstrained crystalline films on metals it was 5% too high on average.", "warnings": ["Some of these results are doubtful; see the notes after them."], "why_null": "The film is too thin or uneven for one permittivity, which varies by 7% in its middle. The inverse capacitance's own estimated error is 3.1 m²/F. This polar slab has a field of its own, stronger than the gate's. That holds the holes at its back, which raises the inverse capacitance.", "errors_from_the_lines_bend_and_any_leak_alone": {"permittivity": 0.1, "inverse_capacitance_m2_per_F": 3.0}, "electronic_permittivity": null, "inverse_interface_capacitance_m2_per_F": null, "added_oxide_thickness_A": null, "notes_on_the_results": {"warnings": ["The gate stack's results may be inaccurate because the permittivity varies by 6.7% near the middle of the film. Use a thicker film of one material."]}}, "structure": {"about": "As relaxed above.", "cell_in_the_plane_A": [[8.139, 0.0], [4.069, 7.048]], "symbols": "C C C C C C C Si Si Si Si Si Si Si C C C C C C C Si Si Si Si Si Si Si C C C C C C C Si Si Si Si Si Si Si C C C C C C C Si Si Si Si Si Si Si C C C C C C C Si Si Si Si Si Si Si C C C C C C C Si Si Si Si Si Si Si C C C C C C C Si Si Si Si Si Si Si H H H H H H H Si Si Si Si Si Si Si Si Si Si Si Si Si Si Si Si Si Si Si O O O O O O O O O O O O O O O O O O O O O O O O O O O O O O O O H H H H H", "positions_A": "1.33 1.41 23.80; 4.69 5.35 23.74; 3.96 2.35 23.65; 7.56 6.38 23.65; 6.95 3.31 23.68; 6.39 0.31 23.87; 9.83 4.39 23.69; 0.04 0.05 23.25; 3.47 4.05 23.07; 2.91 0.97 22.91; 6.41 5.01 23.05; 5.76 1.96 23.15; 9.32 6.07 23.07; 8.72 2.99 23.07; 0.01 0.02 21.28; 3.48 4.04 21.19; 2.91 0.99 21.08; 6.40 5.03 21.17; 5.79 2.00 21.23; 9.31 6.05 21.18; 8.72 3.01 21.19; 1.15 1.34 20.55; 4.65 5.39 20.59; 4.07 2.36 20.55; 7.57 6.36 20.52; 6.97 3.34 20.57; 6.41 0.34 20.59; 9.88 4.37 20.56; 1.15 1.34 18.67; 4.65 5.38 18.69; 4.07 2.36 18.67; 7.56 6.37 18.65; 6.97 3.35 18.68; 6.40 0.34 18.70; 9.88 4.36 18.68; 2.32 2.68 18.04; 5.81 6.71 18.04; 5.23 3.70 18.05; 4.66 0.67 18.05; 8.14 4.69 18.04; 7.55 1.68 18.04; 11.05 5.71 18.05; 2.33 2.68 16.16; 5.81 6.71 16.15; 5.23 3.70 16.16; 4.65 0.67 16.16; 8.14 4.69 16.15; 7.55 1.68 16.15; 11.05 5.71 16.16; 1.16 1.34 15.53; 4.65 5.37 15.53; 4.07 2.35 15.53; 7.56 6.38 15.53; 6.97 3.36 15.52; 6.40 0.33 15.53; 9.88 4.36 15.53; 1.16 1.34 13.64; 4.65 5.37 13.64; 4.07 2.35 13.65; 7.56 6.38 13.64; 6.98 3.36 13.64; 6.39 0.33 13.64; 9.88 4.36 13.64; 0.00 0.00 13.01; 3.49 4.03 13.01; 2.91 1.01 13.01; 6.39 5.03 13.01; 5.81 2.01 13.01; 9.30 6.04 13.01; 8.72 3.02 13.01; 0.00 0.00 11.12; 3.49 4.03 11.12; 2.91 1.01 11.12; 6.39 5.03 11.12; 5.81 2.01 11.12; 9.30 6.04 11.12; 8.72 3.02 11.12; 1.16 1.34 10.49; 4.65 5.37 10.49; 4.07 2.35 10.49; 7.56 6.38 10.49; 6.98 3.36 10.49; 6.39 0.34 10.49; 9.88 4.36 10.49; 1.16 1.34 8.61; 4.65 5.37 8.61; 4.07 2.35 8.61; 7.56 6.38 8.61; 6.98 3.36 8.61; 6.39 0.34 8.61; 9.88 4.36 8.61; 2.33 2.69 7.99; 5.81 6.71 7.99; 5.23 3.69 7.99; 4.65 0.67 7.99; 8.14 4.70 7.99; 7.56 1.68 7.99; 11.05 5.71 7.99; 2.33 2.69 6.50; 5.81 6.71 6.50; 5.23 3.69 6.50; 4.65 0.67 6.50; 8.14 4.70 6.50; 7.56 1.68 6.50; 11.05 5.71 6.50; 6.81 1.46 35.42; 9.49 4.39 25.50; 7.59 6.54 25.50; 2.55 3.93 37.40; 1.00 1.23 37.40; 6.24 6.48 35.25; 2.82 2.09 25.11; 4.90 5.25 25.59; 4.84 1.01 39.04; 6.55 0.17 25.96; 9.07 6.30 36.41; 6.09 0.30 29.06; 6.82 3.13 25.51; 0.70 0.34 30.25; 0.80 1.36 33.23; 3.45 1.84 30.10; 4.71 3.80 35.17; 2.90 3.26 32.60; 3.30 4.86 30.13; 9.46 4.78 36.77; 3.72 3.47 33.95; 4.77 1.01 29.68; 5.61 5.07 34.79; 5.96 0.43 27.48; 3.59 1.01 26.04; 2.17 2.35 37.41; 5.60 6.94 36.67; 1.86 0.56 34.15; 5.36 3.71 26.01; 10.24 5.76 29.48; 2.41 3.32 26.11; 7.51 1.48 33.97; 7.50 0.98 29.57; 5.60 2.50 35.47; 7.87 1.84 36.58; 0.61 0.58 31.84; 3.51 2.04 31.71; 9.18 6.01 25.91; 2.09 1.01 29.70; 3.57 5.96 26.19; 7.25 1.66 25.95; 10.34 7.01 35.70; 6.20 6.06 26.14; 2.95 4.61 31.70; 4.66 5.77 29.99; 4.58 0.04 37.75; 3.43 3.36 29.46; 7.83 6.31 35.39; 9.51 2.86 32.97; 3.87 4.14 36.50; 8.03 4.02 26.10; 2.83 4.38 38.77; 3.61 1.04 39.86; 0.60 0.89 38.76; 5.18 2.38 38.60; 5.96 0.47 39.85"}, "run_times": ["r²SCAN+rVV10 relaxation of the stack in our DFT code (161 atoms): 191 s on 32 vCPUs (AMD EPYC).", "r²SCAN+rVV10 gating of the stack with frozen ions in our DFT code (161 atoms): 572 s on 16 vCPUs (AMD EPYC).", "r²SCAN+rVV10 gating of the stack with relaxed ions in our DFT code (161 atoms): 1,061 s on 32 vCPUs (AMD EPYC)."]}